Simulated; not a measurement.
{"series": "incorporation of an adatom, as the dopant changes (crystal: Si; face: (001)-2×1; cover: none; top layers: with its top layer of Ge)", "what_changes": "the dopant", "about": "These values are gathered from the members' own records, and the series may have further members that aren't given here. A pair of members is compared in the methods that have both. The methods disagree on it if two put it in opposite orders, each by more than any stated margin, and it's otherwise too close to tell if one is within that margin. Signs are counted likewise. A percentage is null where the mean size is within the margin. Agreement between methods doesn't show that they're right.", "quantities": [{"quantity": "the incorporation energy, in eV", "methods_and_checks": ["Plane-wave PAW DFT on slabs in the DFT code, with no zero-point terms. A learned potential proposed the structures, r²SCAN+rVV10 converged them, and any other method is a single point on those. This sort of energy hasn't been checked against measurements. RPBE has no dispersion term, so can put a state that dispersion binds, as it does a large adsorbed molecule, far too high. The methods' agreement is therefore also counted without it."], "members": [{"member": "Al", "note": "Its own record lists a doubt.", "r²SCAN+rVV10": 0.06, "HSE06-D3(BJ)": 0.03, "rev-vdW-DF2": 0.01, "RPBE": -0.04}, {"member": "As", "r²SCAN+rVV10": -0.53, "HSE06-D3(BJ)": -0.52, "rev-vdW-DF2": -0.52, "RPBE": -0.51}, {"member": "C", "r²SCAN+rVV10": -2.0, "HSE06-D3(BJ)": -2.05, "rev-vdW-DF2": -2.11, "RPBE": -2.09}, {"member": "Ga", "r²SCAN+rVV10": 0.01, "HSE06-D3(BJ)": 0.14, "rev-vdW-DF2": 0.15, "RPBE": 0.11}, {"member": "In", "note": "The program warned of one of its states in HSE06-D3(BJ).", "r²SCAN+rVV10": 0.66, "HSE06-D3(BJ)": 0.8, "rev-vdW-DF2": 0.58, "RPBE": 0.59}, {"member": "P", "r²SCAN+rVV10": -0.56, "HSE06-D3(BJ)": -0.56, "rev-vdW-DF2": -0.57, "RPBE": -0.56}, {"member": "Sb", "r²SCAN+rVV10": -0.32, "HSE06-D3(BJ)": -0.32, "rev-vdW-DF2": -0.39, "RPBE": -0.38}, {"member": "Si", "r²SCAN+rVV10": -0.28, "HSE06-D3(BJ)": -0.28, "rev-vdW-DF2": -0.29, "RPBE": -0.32}, {"member": "Sn", "r²SCAN+rVV10": 0.2, "HSE06-D3(BJ)": 0.19, "rev-vdW-DF2": 0.2, "RPBE": 0.21}], "agreement": {"margin": 0.03, "all methods but RPBE": {"on_each_member's_sign": {"agree": 7, "disagree": 0, "too_close_to_tell": 2}, "on_each_pair's_order": {"agree": 34, "disagree": 1, "too_close_to_tell": 1}}, "all methods": {"on_each_member's_sign": {"agree": 7, "disagree": 1, "too_close_to_tell": 1}, "on_each_pair's_order": {"agree": 34, "disagree": 1, "too_close_to_tell": 1}}, "HSE06-D3(BJ) against r²SCAN+rVV10": {"on_each_member's_sign": {"agree": 7, "disagree": 0, "too_close_to_tell": 2}, "on_each_pair's_order": {"agree": 34, "disagree": 1, "too_close_to_tell": 1}, "mean_difference": 0.0211, "mean_absolute_difference_as_percent_of_the_mean_size": 8.0, "mean_absolute_difference_in_changes_between_members_as_percent_of_their_mean_size": 8.9}, "rev-vdW-DF2 against r²SCAN+rVV10": {"on_each_member's_sign": {"agree": 7, "disagree": 0, "too_close_to_tell": 2}, "on_each_pair's_order": {"agree": 34, "disagree": 1, "too_close_to_tell": 1}, "mean_difference": -0.02, "mean_absolute_difference_as_percent_of_the_mean_size": 10.4, "mean_absolute_difference_in_changes_between_members_as_percent_of_their_mean_size": 10.0}, "RPBE against r²SCAN+rVV10": {"on_each_member's_sign": {"agree": 7, "disagree": 1, "too_close_to_tell": 1}, "on_each_pair's_order": {"agree": 34, "disagree": 1, "too_close_to_tell": 1}, "mean_difference": -0.0256, "mean_absolute_difference_as_percent_of_the_mean_size": 10.6, "mean_absolute_difference_in_changes_between_members_as_percent_of_their_mean_size": 9.4}}}]}